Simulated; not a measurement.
{"formula": "Sr6Pt(CN2)2N3", "space_group": "P2_12_12", "property": "surface energy and band edges", "of": {"face": "(1 0 0)", "termination": "half a plane of N, with Sr at 0.72 Å, C at 1.03 Å, half a plane of N at 1.48 Å, N at 1.97 Å, Sr at 2.28 Å, Sr at 2.59 Å, PtN at 3.27 Å, Sr at 3.96 Å, Sr at 4.28 Å, N at 4.58 Å, N at 4.99 Å, N at 5.11 Å, C at 5.53 Å, Sr at 5.71 Å, Sr at 5.84 Å, C at 6.02 Å, N at 6.44 Å, N at 6.56 Å, N at 6.97 Å, Sr at 7.27 Å, Sr at 7.59 Å, PtN at 8.28 Å, Sr at 8.96 Å, Sr at 9.27 Å, N at 9.58 Å and 2 N at 10.03 Å beneath it as cut"}, "method": {"name": "r²SCAN on a slab", "program": "dft"}, "notes": ["The cut isn't flat, but goes round some atoms.", "The cut breaks 21.3 Sr–N (2.56 to 3.05 Å) and 3.6 Sr–C (2.75 Å) bonds per nm², for the two new faces together.", "The slab is bare and stoichiometric. A learned potential (PET-OMat) chose its cut and starting positions, from which r²SCAN relaxed it.", "The values leave out spin–orbit coupling.", "The remaining notes are on the crystal's structure and ground state.", "r²SCAN can choose the wrong magnetic order, or give one to a crystal that really has none."], "caution": "Some of these results are doubtful; see the notes after them.", "values": {"surface_energy_J_per_m2": null, "ionisation_energy_eV": null, "electron_affinity_eV": null}, "structure": {"cell": {"a": 9.993, "b": 14.636, "c": 3.845}, "sites": [["Sr", "4c", 0.0684, 0.3893, 0.4468], ["Sr", "4c", 0.1, 0.8344, -0.0082], ["Sr", "4c", 0.2439, 0.556, 0.9468], ["Pt", "2a", 0, 0, 0.5201], ["C", "4c", 0.2254, 0.2183, 0.6763], ["N", "2b", 0, 0.5, 0.9404], ["N", "4c", 0.1304, 0.2442, 0.8541], ["N", "4c", 0.1717, 0.6931, 0.4735], ["N", "4c", 0.1818, 0.9413, 0.5246]], "relaxed_in": "r²SCAN", "starting_structure": "a guess, made by putting other elements into another crystal's structure, and relaxing or resizing it with learned potentials", "slab": {"atoms": 64, "thickness_A": 20.0, "surface_cell": {"a": 3.84, "b": 14.64, "gamma": 90.0}}}, "ground_state": {"method": "r²SCAN", "program": "dft", "energy_above_hull_meV_per_atom": 0, "magnetic_order": "antiferromagnetic", "kind_of_order_is_decided_in_this_method": false}, "notes_on_the_results": {"notes": ["More than 3.5 Å below the face, neighbouring atoms move 0.9 Å against each other as the slab relaxes, so it may no longer be a piece of this crystal. So its figures are unreliable, and none is given as a value.", "The remaining notes are on the crystal's structure and ground state.", "The magnetic order is undecided, since the lowest states are too close to rank with confidence.", "In its magnetic order, a distortion shifts atoms by up to 0.02 Å, which is averaged out in the structure that is given.", "The ground state's band edges weren't searched for again with spin–orbit coupling, so its gap with that may be too wide.", "In r²SCAN, a gap as narrow as this crystal's is often half the real one, or less."], "on_the_method": {"known_error": "None applies, since it gives no value."}}, "run_times": {"this_property": ["The learned potential PET-OMat, first guess at the structure, which DFT may not use (64 atoms): 27 s on 4 vCPUs (AMD EPYC).", "The learned potential PET-OMat, screening and relaxations of candidate slabs, 5 runs: from 14 s (at most 96 atoms) to 18 min (at most 200 atoms, 8 faces) on 16 vCPUs (AMD EPYC), summing to 29 min.", "r²SCAN single point, 13 runs (spin-polarised): from 83 s (64 atoms, 5 k-points, cell with vacuum) to 57 min (192 atoms, 8 k-points, cell with vacuum) on 16 vCPUs, summing to 2.9 h.", "r²SCAN single point, 6 runs (30 k-points, spin-polarised, cell with vacuum): from 27 min (128 atoms) to 2.2 h (192 atoms) on 32 vCPUs (Intel Xeon), summing to 7.2 h.", "r²SCAN relaxation in a fixed cell, 5 runs (spin-polarised, cell with vacuum): from 5.0 min (64 atoms, 12 k-points, 8 steps) to 17 min (128 atoms, 6 k-points, 9 steps) on 16 vCPUs (Intel Xeon), summing to 68 min.", "r²SCAN relaxation in a fixed cell, 4 runs (20 k-points, spin-polarised, cell with vacuum): from 28 min (128 atoms, 6 steps) to 86 min (192 atoms, 9 steps) on 32 vCPUs (Intel Xeon), summing to 4.3 h.", "r²SCAN single point with band energies, 3 runs (spin-polarised): from 74 s (64 atoms, 10 k-points, bands at 1 k-point) to 29 min (128 atoms, 16 k-points, bands at 16 k-points, cell with vacuum) on 16 vCPUs, summing to 32 min.", "HSE06 single point with band energies (64 atoms, 6 k-points, bands at 3 k-points, spin-polarised): 6.1 min on 32 vCPUs (AMD EPYC).", "HSE06 single point (64 atoms, 5 k-points, spin-polarised, cell with vacuum): 11 min on 16 vCPUs (Intel Xeon).", "HSE06 single point, 2 runs (128 atoms, 6 k-points, spin-polarised, cell with vacuum): 31 to 48 min each on 32 vCPUs (Intel Xeon).", "Together these used 497 vCPU-hours.", "These runs were for 4 cuts of its faces together."]}}